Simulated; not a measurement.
{"material": "Cmcm ZrSi₂(021) on Cmcm InVO₄(001)", "family": "metals on semiconductors and insulators", "design": {"substrate": "InVO4", "film": "ZrSi2", "fit": 1}, "method": "One abrupt interface between two stoichiometric slabs in vacuum, at 0 K, with the film strained to the substrate. Indices are on the axes of each space group's standard setting. Each crystal was relaxed beforehand in r²SCAN+rVV10 in VASP. The learned potential PET-MAD ranked its faces and endings, and with D3 chose the arrangement, and but for magnetic metals and some other magnets set the film's thinning and inner displacements and each slab's far face, which DFT holds as they are. r²SCAN+rVV10 in our DFT code (PAW, 480 eV, dipole correction) relaxed up to 6 Å on each side of the interface, and the same atoms of each slab alone, for up to three pairs of endings. The values are those of the pair with the highest work of separation less the cost of its two cuts, which is the potential's less what the bare slabs gain in DFT. Band edges are those of the unstrained bulk crystals in HSE06, plus any spin–orbit shift from r²SCAN in VASP, lined up by the atoms' potentials in each slab's middle, and followed to the interface along any field there.", "check_against_measurements": {"summary": "The barriers were compared with published measurements on 249 pairs, whatever face was measured and with a pair's two barriers related by its measured gap, and were 0.45 eV off for electrons and 0.53 for holes (root mean square), with the largest misses on wide gaps. Their differences between two substrates under one metal beat predicting none, though for electrons only narrowly without the gaps of over 5 eV, but those between two metals on one substrate didn't: they were 0.44 eV off against 0.38, though 70% of those measured at 0.2 eV or more had the right sign. The works were compared with those of 62 pairs, mostly from liquid drops on ceramics or glass and then raised by 28% (the median by which the solid metals' calculated surface energies exceed their liquids' measured surface tensions), and were 0.76 J/m² too high on average, most of all on nitrides, SiC and diamond, and their differences were worse than predicting none (1.04 against 0.54 J/m²). The dipole is unchecked. Where two metals' barriers were calculated to differ by 0.65 eV or more, the measured difference was typically a third of that, so a ranking of metals is the calculation's, and may not hold in real contacts. The 25 electron barriers that were calculated at 0.6 eV or less, with 1.5 eV or more for holes, were 0.5 eV too low on average. About a fifth of the library was added after this comparison: most of its magnets, ordered alloys and semimetals, every crystal of over 24 atoms, and those with Pr, Nd or a noble gas. Eleven electron barriers with those metals, seven of them Cr's, were then 0.77 eV off, or 0.43 without Cr on BN, which was 2.2 eV too low. Three more were stopped unfinished.", "properties": {"electron barrier": {"bar": "missed, with an error in a change of substrate of 0.63 eV, against a bar of 0.40 and 1.31 for predicting no change", "least_change_taken_as_resolved": "0.65 eV"}, "hole barrier": {"bar": "missed, with an error in a change of substrate of 0.80 eV, against a bar of 0.40 and 1.71 for predicting no change", "least_change_taken_as_resolved": "0.8 eV"}}, "failed": {"a barrier's change between two metals on one substrate": "an error of 0.44 eV, against a bar of 0.40 and 0.38 for predicting no change", "work of separation": "an error in a change of 1.04 J/m², against a bar of 0.45 and 0.54 for predicting no change"}}, "known_limit": "Against measurements of liquid metals on crystals with a gap, this method's works of separation did worse than predicting no change. They are those of ideal, clean faces, and can be many times the measured ones, above all on diamond, SiC and nitrides.", "warnings": ["Nothing tests how far the two crystals would react in time, or whether this interface could be grown. Other faces, endings or oxygen contents can give very different values."], "caution": "Some of these results are doubtful; see the notes after them.", "substrate": {"formula": "InVO4", "space_group": "Cmcm", "lattice_lengths_A": [5.751, 8.446, 6.621], "face": "(001)", "cells_in_the_ending": 2, "outer_planes_before_relaxing": "InO₂, V₂O₄ at 1.7 Å", "on_the_relaxed_bare_face": "each element's outermost atom lies at a depth of 0.0 Å for O, 0.4 Å for In and 1.6 Å for V", "hse06_gap_eV": 4.65, "r2scan_rvv10_gap_without_spin_orbit_coupling_eV": 3.53, "spin_orbit_coupling_included": true, "bare_ionisation_energy_eV": 7.87, "bare_electron_affinity_eV": 3.23}, "film": {"formula": "ZrSi2", "space_group": "Cmcm", "lattice_lengths_A": [3.682, 14.811, 3.664], "face": "(021)", "cells_in_the_ending": 1, "outer_planes_before_relaxing": "Si, Si at 0.3 Å, Zr₂ at 1.2 Å, Si at 2.0 Å", "on_the_relaxed_bare_face": "each element's outermost atom lies at a depth of 0.0 Å for Si and 1.1 Å for Zr", "note": "The lattice lengths are the unstrained crystal's, and the bare levels the strained film's.", "bare_work_function_eV": 4.92}, "fit": "3 cells of ZrSi₂(021) on 4 of InVO₄(001), with [3-12] along [1-10], in 97.2 Å² and 216 atoms; the film is strained by +4.1% and +2.2% in the plane and −1.5% along its normal", "values": {"electron_barrier_eV": 0.89, "hole_barrier_eV": 3.76, "work_of_separation_J_per_m2": 1.59, "shortest_distance_across_A": 1.68, "interface_dipole_eV": 0.8}, "standard_errors": {}, "definitions": {"electron_barrier_eV": "The substrate's conduction edge less the Fermi level.", "hole_barrier_eV": "The Fermi level less the substrate's valence edge.", "work_of_separation_J_per_m2": "The energy to part the interface into two relaxed slabs, with the film still strained.", "shortest_distance_across_A": "The shortest distance between an atom of the substrate and one of the film.", "interface_dipole_eV": "How far joining raises the film's levels against the substrate's, from where a common vacuum level puts them."}, "search": ["the learned potential PET-MAD, with D3's dispersion, relaxed 32 placings, and has a work of separation of 1.73 J/m² for this one", "InVO₄(001) is made neutral by a partly filled outer plane, and ends, before relaxing and in 2 cells of its face, in InO₂, V₂O₄ at 1.7 Å", "ZrSi₂ ends, before relaxing and in one cell of its face, in Si, Si at 0.3 Å, Zr₂ at 1.2 Å, Si at 2.0 Å"], "other_endings": [], "bonding": "shortest distance across 1.68 Å (Si–O, the film's atom first); contacts within 1.17 times their covalent radii and 0.7 Å of both atoms' shortest: Si–O 3.1 per nm² at 1.68–1.73 Å, Zr–O 3.1 per nm² at 2.33–2.39 Å, Si–In 3.1 per nm² at 2.71–2.91 Å, Zr–In 1.0 per nm² at 2.89 Å", "structure": {"cell_A": [[-10.218, 0.0, 0.0], [3.745, -9.507, 0.0], [0.0, 0.0, 46.08]], "symbols": "In O O V O O V O O O O In In O O V O O V O O O O In In O O V O O V O O O O In In O O V O O V O O O O In In O O V O O V O O O O In In O O V O O V O O O O In In O O V O O V O O O O In In O O V O O V O O O O In In O O V O O V O O O O In In O O V O O V O O O O In In O O V O O V O O O O In In O O V O O V O O O O In Si Si Zr Zr Si Si Si Si Zr Zr Si Si Si Si Zr Zr Si Si Si Si Zr Zr Si Si Si Si Zr Zr Si Si Si Si Zr Zr Si Si Si Si Zr Zr Si Si Si Si Zr Zr Si Si Si Si Zr Zr Si Si Si Si Zr Zr Si Si Si Si Zr Zr Si Si Si Si Zr Zr Si Si", "substrate_atoms": 144, "positions_from_the_learned_potential_A": [[-8.17, -4.29, 6.95], [0.22, -3.48, 6.7], [-6.26, -3.8, 6.52], [-0.58, -2.94, 8.16], [-2.16, -3.46, 8.27], [-0.39, -1.13, 8.19], [-4.04, -7.77, 8.11], [-5.65, -8.04, 8.76], [-3.71, -6.13, 8.15], [0.13, -3.56, 9.52], [-4.89, -3.78, 9.16], [1.83, -4.74, 10.05], [-3.16, -4.76, 9.72], [-1.47, -5.92, 10.2], [-6.63, -5.89, 10.26], [-2.61, -1.74, 11.57], [-0.96, -1.08, 11.61], [-2.66, -3.5, 11.52], [-5.8, -6.44, 11.58], [-4.17, -5.76, 11.51], [-5.85, -8.22, 11.65], [-1.49, -5.94, 12.95], [-6.6, -5.94, 12.95], [1.87, -4.75, 13.23], [-3.24, -4.75, 13.23], [0.13, -3.56, 13.51], [-4.98, -3.56, 13.51], [-0.66, -3.03, 14.89], [-2.3, -3.7, 14.89], [-0.64, -1.26, 14.89], [-3.89, -7.78, 14.89], [-5.53, -8.45, 14.89], [-3.87, -6.01, 14.89], [0.13, -3.56, 16.26], [-4.98, -3.56, 16.26], [1.87, -4.75, 16.54], [-3.24, -4.75, 16.54], [-1.49, -5.94, 16.83], [-6.6, -5.94, 16.83], [-2.58, -1.72, 18.2], [-0.94, -1.05, 18.2], [-2.6, -3.49, 18.2], [-5.82, -6.48, 18.2], [-4.18, -5.81, 18.2], [-5.84, -8.25, 18.2], [-1.49, -5.94, 19.57], [-6.6, -5.94, 19.57], [1.87, -4.75, 19.85], [-3.24, -4.75, 19.85], [0.13, -3.56, 20.14], [-4.98, -3.56, 20.14], [-0.64, -3.03, 21.51], [-2.28, -3.72, 21.53], [-0.59, -1.27, 21.54], [-3.88, -7.81, 21.51], [-5.5, -8.51, 21.55], [-3.87, -6.04, 21.51], [0.13, -3.57, 22.88], [-4.98, -3.55, 22.87], [1.85, -4.72, 23.17], [-3.28, -4.79, 23.11], [-1.61, -5.87, 23.83], [-6.72, -5.99, 23.45], [-2.4, -1.76, 24.9], [-0.8, -1.32, 24.69], [-2.74, -3.49, 24.75], [-5.98, -6.48, 24.83], [-4.39, -5.7, 24.76], [-5.87, -8.15, 24.77], [-1.04, -6.0, 26.7], [-6.79, -5.89, 26.32], [-4.12, -4.19, 26.24], [-6.3, -9.05, 6.95], [2.09, -8.24, 6.7], [-4.39, -8.55, 6.52], [1.29, -7.69, 8.16], [-0.28, -8.21, 8.27], [1.48, -5.88, 8.19], [-5.92, -3.01, 8.11], [-7.53, -3.29, 8.76], [-5.58, -1.38, 8.15], [2.0, -8.32, 9.52], [-3.01, -8.54, 9.16], [3.71, -9.49, 10.05], [-5.03, -0.01, 9.72], [-3.34, -1.17, 10.2], [-8.5, -1.14, 10.26], [-0.74, -6.5, 11.57], [0.91, -5.83, 11.61], [-0.79, -8.25, 11.52], [-7.67, -1.69, 11.58], [-6.04, -1.01, 11.51], [-7.73, -3.47, 11.65], [-3.36, -1.19, 12.95], [-8.47, -1.19, 12.95], [0.0, 0.0, 13.23], [-5.11, -0.0, 13.23], [2.0, -8.32, 13.51], [-3.11, -8.32, 13.51], [1.22, -7.78, 14.89], [-0.42, -8.45, 14.89], [1.24, -6.01, 14.89], [-5.77, -3.03, 14.89], [-7.41, -3.7, 14.89], [-5.75, -1.26, 14.89], [2.0, -8.32, 16.26], [-3.11, -8.32, 16.26], [0.0, 0.0, 16.54], [-5.11, -0.0, 16.54], [-3.36, -1.19, 16.83], [-8.47, -1.19, 16.83], [-0.71, -6.48, 18.2], [0.93, -5.81, 18.2], [-0.73, -8.25, 18.2], [-7.69, -1.72, 18.2], [-6.05, -1.05, 18.2], [-7.71, -3.49, 18.2], [-3.36, -1.19, 19.57], [-8.47, -1.19, 19.57], [0.0, 0.0, 19.85], [-5.11, -0.0, 19.85], [2.0, -8.32, 20.14], [-3.11, -8.32, 20.14], [1.24, -7.79, 21.51], [-0.41, -8.47, 21.53], [1.25, -6.02, 21.52], [-5.76, -3.03, 21.5], [-7.4, -3.69, 21.51], [-5.72, -1.25, 21.54], [2.02, -8.35, 22.86], [-3.08, -8.31, 22.88], [-10.2, -0.0, 23.22], [-1.35, -9.49, 23.16], [-3.34, -1.01, 23.76], [-8.45, -1.11, 23.79], [-0.61, -6.5, 24.97], [0.92, -5.94, 24.68], [-0.73, -8.24, 24.84], [-7.54, -1.8, 24.96], [-5.95, -1.06, 24.87], [-7.49, -3.44, 24.67], [-2.92, -1.39, 26.54], [-8.24, -1.57, 26.68], [-4.86, -0.08, 26.54], [-5.73, -1.84, 39.56], [-2.47, -4.07, 39.08], [-2.38, -8.76, 38.5], [-3.13, -1.3, 38.33], [-0.8, -2.88, 37.68], [-5.89, -1.74, 37.26], [-4.04, -2.99, 36.36], [-3.31, -8.13, 35.92], [-4.77, -0.18, 35.28], [-1.7, -2.27, 35.03], [-7.47, -0.66, 34.38], [-4.57, -2.63, 34.02], [-2.72, -3.89, 33.09], [-1.98, -9.04, 32.73], [-3.41, -1.11, 32.09], [-8.43, -0.01, 31.82], [-6.14, -1.57, 31.18], [-3.17, -3.53, 30.75], [-3.59, -7.95, 29.87], [-4.36, -0.4, 29.61], [-2.07, -1.95, 28.66], [-7.06, -0.85, 28.61], [-4.88, -2.49, 28.2], [-1.68, -4.64, 27.55], [0.17, -8.18, 39.56], [-0.31, -0.9, 39.08], [-0.22, -5.6, 38.5], [2.77, -7.64, 38.33], [-5.12, -9.22, 37.68], [0.01, -8.08, 37.26], [1.86, -9.33, 36.36], [-1.15, -4.96, 35.92], [1.13, -6.52, 35.28], [-6.02, -8.61, 35.03], [-1.57, -7.0, 34.38], [1.33, -8.97, 34.02], [-0.56, -0.72, 33.09], [0.18, -5.87, 32.73], [2.45, -7.44, 32.05], [-2.52, -6.36, 31.83], [-0.24, -7.92, 31.2], [-1.08, -0.39, 30.74], [-1.34, -4.86, 29.86], [1.53, -6.7, 29.42], [-6.34, -8.38, 28.85], [-1.22, -7.33, 28.63], [1.1, -8.72, 28.17], [0.46, -1.27, 27.46], [-7.89, -5.01, 39.56], [-4.63, -7.24, 39.08], [-8.29, -2.43, 38.5], [-5.29, -4.47, 38.33], [-2.96, -6.05, 37.68], [-8.05, -4.91, 37.26], [-6.2, -6.16, 36.36], [-9.21, -1.79, 35.92], [-6.93, -3.35, 35.28], [-3.86, -5.44, 35.03], [0.59, -3.83, 34.38], [-6.73, -5.8, 34.02], [-4.88, -7.06, 33.09], [-7.88, -2.7, 32.73], [-5.58, -4.25, 32.05], [-0.35, -3.17, 31.79], [-8.31, -4.73, 31.16], [-5.43, -6.73, 30.81], [-9.42, -1.61, 29.81], [-6.59, -3.63, 29.43], [-4.18, -5.26, 28.94], [0.94, -4.03, 28.68], [-6.91, -5.69, 27.98], [-3.88, -7.74, 27.56]], "relaxed_positions_A": [[-8.17, -4.29, 6.95], [0.22, -3.48, 6.7], [-6.26, -3.8, 6.52], [-0.58, -2.94, 8.16], [-2.16, -3.46, 8.27], [-0.39, -1.13, 8.19], [-4.04, -7.77, 8.11], [-5.65, -8.04, 8.76], [-3.71, -6.13, 8.15], [0.13, -3.56, 9.52], [-4.89, -3.78, 9.16], [1.83, -4.74, 10.05], [-3.16, -4.76, 9.72], [-1.47, -5.92, 10.2], [-6.63, -5.89, 10.26], [-2.61, -1.74, 11.57], [-0.96, -1.08, 11.61], [-2.66, -3.5, 11.52], [-5.8, -6.44, 11.58], [-4.17, -5.76, 11.51], [-5.85, -8.22, 11.65], [-1.49, -5.94, 12.95], [-6.6, -5.94, 12.95], [1.87, -4.75, 13.23], [-3.24, -4.75, 13.23], [0.13, -3.56, 13.51], [-4.98, -3.56, 13.51], [-0.66, -3.03, 14.89], [-2.3, -3.7, 14.89], [-0.64, -1.26, 14.89], [-3.89, -7.78, 14.89], [-5.53, -8.45, 14.89], [-3.87, -6.01, 14.89], [0.13, -3.56, 16.26], [-4.98, -3.56, 16.26], [1.87, -4.75, 16.54], [-3.24, -4.75, 16.54], [-1.49, -5.94, 16.83], [-6.6, -5.94, 16.83], [-2.58, -1.72, 18.2], [-0.94, -1.05, 18.2], [-2.6, -3.49, 18.2], [-5.82, -6.48, 18.2], [-4.18, -5.81, 18.2], [-5.84, -8.25, 18.2], [-1.49, -5.94, 19.57], [-6.6, -5.94, 19.57], [1.87, -4.75, 19.85], [-3.24, -4.75, 19.85], [0.13, -3.56, 20.14], [-4.98, -3.56, 20.14], [-0.66, -3.03, 21.5], [-2.29, -3.72, 21.51], [-0.61, -1.27, 21.51], [-3.9, -7.81, 21.5], [-5.52, -8.5, 21.53], [-3.89, -6.03, 21.48], [0.12, -3.57, 22.87], [-5.0, -3.55, 22.86], [1.86, -4.72, 23.17], [-3.29, -4.8, 23.11], [-1.6, -5.87, 23.8], [-6.72, -6.0, 23.4], [-2.41, -1.78, 24.85], [-0.8, -1.36, 24.62], [-2.74, -3.51, 24.73], [-6.01, -6.5, 24.8], [-4.41, -5.75, 24.72], [-5.88, -8.17, 24.75], [-1.03, -5.98, 26.69], [-6.78, -5.87, 26.28], [-4.16, -4.21, 26.21], [-6.3, -9.05, 6.95], [2.09, -8.24, 6.7], [-4.39, -8.55, 6.52], [1.29, -7.69, 8.16], [-0.28, -8.21, 8.27], [1.48, -5.88, 8.19], [-5.92, -3.01, 8.11], [-7.53, -3.29, 8.76], [-5.58, -1.38, 8.15], [2.0, -8.32, 9.52], [-3.01, -8.54, 9.16], [3.71, -9.49, 10.05], [-5.03, -0.01, 9.72], [-3.34, -1.17, 10.2], [-8.5, -1.14, 10.26], [-0.74, -6.5, 11.57], [0.91, -5.83, 11.61], [-0.79, -8.25, 11.52], [-7.67, -1.69, 11.58], [-6.04, -1.01, 11.51], [-7.73, -3.47, 11.65], [-3.36, -1.19, 12.95], [-8.47, -1.19, 12.95], [0.0, 0.0, 13.23], [-5.11, 0.0, 13.23], [2.0, -8.32, 13.51], [-3.11, -8.32, 13.51], [1.22, -7.78, 14.89], [-0.42, -8.45, 14.89], [1.24, -6.01, 14.89], [-5.77, -3.03, 14.89], [-7.41, -3.7, 14.89], [-5.75, -1.26, 14.89], [2.0, -8.32, 16.26], [-3.11, -8.32, 16.26], [0.0, 0.0, 16.54], [-5.11, 0.0, 16.54], [-3.36, -1.19, 16.83], [-8.47, -1.19, 16.83], [-0.71, -6.48, 18.2], [0.93, -5.81, 18.2], [-0.73, -8.25, 18.2], [-7.69, -1.72, 18.2], [-6.05, -1.05, 18.2], [-7.71, -3.49, 18.2], [-3.36, -1.19, 19.57], [-8.47, -1.19, 19.57], [0.0, 0.0, 19.85], [-5.11, 0.0, 19.85], [2.0, -8.32, 20.14], [-3.11, -8.32, 20.14], [1.22, -7.78, 21.5], [-0.42, -8.45, 21.51], [1.23, -6.01, 21.5], [-5.78, -3.02, 21.49], [-7.41, -3.68, 21.49], [-5.73, -1.25, 21.52], [2.0, -8.35, 22.85], [-3.1, -8.3, 22.87], [-10.22, -0.01, 23.21], [-1.36, -9.49, 23.16], [-3.36, -1.04, 23.7], [-8.45, -1.12, 23.74], [-0.61, -6.49, 24.96], [0.93, -5.94, 24.66], [-0.72, -8.22, 24.82], [-7.58, -1.79, 24.95], [-5.98, -1.06, 24.85], [-7.49, -3.43, 24.66], [-2.89, -1.39, 26.48], [-8.27, -1.57, 26.67], [-4.87, -0.08, 26.52], [-5.69, -1.85, 39.54], [-2.43, -4.07, 39.05], [-2.34, -8.77, 38.48], [-3.09, -1.3, 38.31], [-0.77, -2.89, 37.66], [-5.85, -1.74, 37.24], [-4.0, -3.0, 36.34], [-3.27, -8.14, 35.9], [-4.73, -0.19, 35.26], [-1.66, -2.27, 35.01], [-7.43, -0.67, 34.35], [-4.53, -2.64, 34.0], [-2.68, -3.9, 33.07], [-1.94, -9.04, 32.71], [-3.36, -1.11, 32.05], [-8.39, -0.03, 31.78], [-6.1, -1.59, 31.14], [-3.14, -3.53, 30.73], [-3.58, -7.93, 29.82], [-4.31, -0.4, 29.54], [-2.04, -1.94, 28.57], [-7.06, -0.86, 28.61], [-4.87, -2.48, 28.16], [-1.73, -4.62, 27.51], [0.21, -8.18, 39.54], [-0.27, -0.9, 39.05], [-0.19, -5.6, 38.48], [2.81, -7.64, 38.31], [-5.08, -9.23, 37.66], [0.05, -8.08, 37.24], [1.9, -9.34, 36.34], [-1.11, -4.97, 35.9], [1.17, -6.53, 35.26], [-5.98, -8.61, 35.01], [-1.53, -7.0, 34.35], [1.37, -8.98, 34.0], [-0.52, -0.73, 33.07], [0.22, -5.87, 32.71], [2.49, -7.44, 32.03], [-2.48, -6.36, 31.79], [-0.2, -7.92, 31.16], [-1.04, -0.4, 30.7], [-1.34, -4.84, 29.82], [1.56, -6.7, 29.36], [-6.3, -8.34, 28.83], [-1.21, -7.31, 28.6], [1.14, -8.69, 28.09], [0.46, -1.2, 27.45], [-7.85, -5.01, 39.54], [-4.59, -7.24, 39.05], [-8.25, -2.43, 38.48], [-5.25, -4.47, 38.31], [-2.92, -6.06, 37.66], [-8.01, -4.91, 37.24], [-6.16, -6.17, 36.34], [-9.17, -1.8, 35.9], [-6.89, -3.36, 35.26], [-3.82, -5.44, 35.01], [0.63, -3.83, 34.35], [-6.69, -5.81, 34.0], [-4.84, -7.07, 33.07], [-7.84, -2.71, 32.71], [-5.54, -4.26, 32.04], [-0.3, -3.19, 31.75], [-8.26, -4.75, 31.12], [-5.38, -6.71, 30.8], [-9.41, -1.62, 29.79], [-6.56, -3.61, 29.41], [-4.16, -5.21, 28.91], [0.98, -4.04, 28.64], [-6.89, -5.65, 27.95], [-3.9, -7.71, 27.52]], "largest_force_eV_per_A": 0.068}, "notes_on_the_results": {"warnings": ["The slab of InVO₄ carries a field, by which its levels are put 0.16 eV lower at the interface than in its middle. The values are less sure for that.", "InVO₄'s bare levels, and so the dipole, are those of its partly filled plane, and may be far from a real surface's. So may the line-up, where the crystals hardly bond.", "Alone, the slab of InVO₄ has rearranged, moving an atom of O by 1.3 Å. Its bare levels are that slab's, and the work is measured against it."]}, "run_times": ["structure search with the learned potential PET-MAD and D3 (216 atoms): 595 s on 16 vCPUs (AMD EPYC).", "r²SCAN+rVV10 potentials and edges of a bulk crystal in our DFT code (12 atoms): 9 s on 16 vCPUs (AMD EPYC).", "HSE06 band edges of a bulk crystal in our DFT code (12 atoms): 11 s on 16 vCPUs (Intel Xeon).", "r²SCAN+rVV10 relaxation of a slab in our DFT code, 3 runs (72 to 216 atoms): 121 to 497 s each on 16 vCPUs (AMD EPYC, Intel Xeon).", "r²SCAN+rVV10 single point of a slab in our DFT code (216 atoms): 285 s on 60 vCPUs (AMD EPYC).", "r²SCAN+rVV10 single point of a slab in our DFT code, 2 runs (72 to 144 atoms): 174 to 340 s each on 16 vCPUs (Intel Xeon)."]}